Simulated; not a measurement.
{"material": "P6/mmm LaCu₂(0001) on P6₃/mmc Zr₂N₂S(0001)", "family": "metals on semiconductors and insulators", "design": {"substrate": "Zr2N2S", "film": "LaCu2", "fit": 1}, "method": "One abrupt interface between two stoichiometric slabs in vacuum, at 0 K, with the film strained to the substrate. Indices are on the axes of each space group's standard setting. Each crystal was relaxed beforehand in r²SCAN+rVV10 in VASP. The learned potential PET-MAD ranked its faces and endings, and with D3 chose the arrangement, and but for magnetic metals and some other magnets set the film's thinning and inner displacements and each slab's far face, which DFT holds as they are. r²SCAN+rVV10 in our DFT code (PAW, 480 eV, dipole correction) relaxed up to 6 Å on each side of the interface, and the same atoms of each slab alone, for up to three pairs of endings. The values are those of the pair with the highest work of separation less the cost of its two cuts, which is the potential's less what the bare slabs gain in DFT. Band edges are those of the unstrained bulk crystals in HSE06, plus any spin–orbit shift from r²SCAN in VASP, lined up by the atoms' potentials in each slab's middle, and followed to the interface along any field there.", "check_against_measurements": {"summary": "The barriers were compared with published measurements on 249 pairs, whatever face was measured and with a pair's two barriers related by its measured gap, and were 0.45 eV off for electrons and 0.53 for holes (root mean square), with the largest misses on wide gaps. Their differences between two substrates under one metal beat predicting none, though for electrons only narrowly without the gaps of over 5 eV, but those between two metals on one substrate didn't: they were 0.44 eV off against 0.38, though 70% of those measured at 0.2 eV or more had the right sign. The works were compared with those of 62 pairs, mostly from liquid drops on ceramics or glass and then raised by 28% (the median by which the solid metals' calculated surface energies exceed their liquids' measured surface tensions), and were 0.76 J/m² too high on average, most of all on nitrides, SiC and diamond, and their differences were worse than predicting none (1.04 against 0.54 J/m²). The dipole is unchecked. Where two metals' barriers were calculated to differ by 0.65 eV or more, the measured difference was typically a third of that, so a ranking of metals is the calculation's, and may not hold in real contacts. The 25 electron barriers that were calculated at 0.6 eV or less, with 1.5 eV or more for holes, were 0.5 eV too low on average. About a fifth of the library was added after this comparison: most of its magnets, ordered alloys and semimetals, every crystal of over 24 atoms, and those with Pr, Nd or a noble gas. Eleven electron barriers with those metals, seven of them Cr's, were then 0.77 eV off, or 0.43 without Cr on BN, which was 2.2 eV too low. Three more were stopped unfinished.", "properties": {"electron barrier": {"bar": "missed, with an error in a change of substrate of 0.63 eV, against a bar of 0.40 and 1.31 for predicting no change", "least_change_taken_as_resolved": "0.65 eV"}, "hole barrier": {"bar": "missed, with an error in a change of substrate of 0.80 eV, against a bar of 0.40 and 1.71 for predicting no change", "least_change_taken_as_resolved": "0.8 eV"}}, "failed": {"a barrier's change between two metals on one substrate": "an error of 0.44 eV, against a bar of 0.40 and 0.38 for predicting no change", "work of separation": "an error in a change of 1.04 J/m², against a bar of 0.45 and 0.54 for predicting no change"}}, "known_limit": "Against measurements of liquid metals on crystals with a gap, this method's works of separation did worse than predicting no change. They are those of ideal, clean faces, and can be many times the measured ones, above all on diamond, SiC and nitrides.", "warnings": ["Nothing tests how far the two crystals would react in time, or whether this interface could be grown. Other faces, endings or oxygen contents can give very different values."], "caution": "Some of these results are doubtful; see the notes after them.", "substrate": {"formula": "Zr2N2S", "space_group": "P6_3/mmc", "lattice_lengths_A": [3.612, 3.612, 12.842], "face": "(0001)", "cells_in_the_ending": 1, "outer_planes_before_relaxing": "N, Zr at 0.4 Å, S at 2.3 Å", "on_the_relaxed_bare_face": "each element's outermost atom lies at a depth of 0.0 Å for N, 0.5 Å for Zr and 2.4 Å for S", "hse06_gap_eV": 1.43, "r2scan_rvv10_gap_without_spin_orbit_coupling_eV": 0.88, "spin_orbit_coupling_included": true, "bare_ionisation_energy_eV": 5.73, "bare_electron_affinity_eV": 4.3}, "film": {"formula": "LaCu2", "space_group": "P6/mmm", "lattice_lengths_A": [4.283, 4.283, 3.848], "face": "(0001)", "cells_in_the_ending": 1, "outer_planes_before_relaxing": "La, Cu₂ at 1.9 Å", "on_the_relaxed_bare_face": "each element's outermost atom lies at a depth of 0.0 Å for La and 1.7 Å for Cu", "note": "The lattice lengths are the unstrained crystal's, and the bare levels the strained film's.", "bare_work_function_eV": 2.87}, "fit": "3 cells of LaCu₂(0001) on 4 of Zr₂N₂S(0001), with [01-10] along [11-20], in 45.2 Å² and 107 atoms; the film is strained by −2.6% and −2.6% in the plane and +4.4% along its normal", "values": {"electron_barrier_eV": -0.22, "hole_barrier_eV": 1.66, "work_of_separation_J_per_m2": 1.58, "shortest_distance_across_A": 2.4, "interface_dipole_eV": -1.21}, "standard_errors": {"electron_barrier_eV": 0.22, "hole_barrier_eV": 0.22, "interface_dipole_eV": 0.22}, "definitions": {"electron_barrier_eV": "The substrate's conduction edge less the Fermi level.", "hole_barrier_eV": "The Fermi level less the substrate's valence edge.", "work_of_separation_J_per_m2": "The energy to part the interface into two relaxed slabs, with the film still strained.", "shortest_distance_across_A": "The shortest distance between an atom of the substrate and one of the film.", "interface_dipole_eV": "How far joining raises the film's levels against the substrate's, from where a common vacuum level puts them.", "standard_errors": "Rough allowances for tied endings, a field in a slab, charge in r²SCAN's bands or a semimetal's gap on the k-mesh. They aren't statistical, and leave out the method's own error."}, "search": ["the learned potential PET-MAD, with D3's dispersion, relaxed 32 placings of 2 pairs of endings, and has a work of separation of 1.92 J/m² for this one", "Zr₂N₂S ends, before relaxing and in one cell of its face, in N, Zr at 0.4 Å, S at 2.3 Å", "LaCu₂ ends, before relaxing and in one cell of its face, in La, Cu₂ at 1.9 Å"], "other_endings": ["in the same DFT with LaCu₂ ending in Cu₂, La at 1.9 Å, which ranks 0.09 J/m² behind: electron barrier −0.06 eV, hole barrier 1.49 eV, dipole +0.05 eV and work of separation 1.50 J/m², with a bare work function of 4.28 eV for LaCu₂ and Cu–N nearest across (its joined cell's furthest atom, of Cu, moved 1.09 Å; less sure, for charge in r²SCAN's own bands and a negative barrier)"], "bonding": "shortest distance across 2.40 Å (La–N, the film's atom first); contacts within 1.17 times their covalent radii and 0.7 Å of both atoms' shortest: La–N 15.5 per nm² at 2.40–2.95 Å, La–Zr 8.9 per nm² at 3.03–3.45 Å", "structure": {"cell_A": [[7.223, 0.0, 0.0], [-3.612, 6.256, 0.0], [0.0, 0.0, 50.4]], "symbols": "N Zr S Zr N N Zr S Zr N N Zr S Zr N N Zr S Zr N N Zr S Zr N N Zr S Zr N N Zr S Zr N N Zr S Zr N N Zr S Zr N N Zr S Zr N N Zr S Zr N N Zr S Zr N N Zr S Zr N N Zr S Zr N N Zr S Zr N N Zr S Zr N Cu Cu La Cu Cu La Cu Cu La Cu Cu La Cu Cu La Cu Cu La Cu Cu La Cu Cu La Cu Cu La", "substrate_atoms": 80, "positions_from_the_learned_potential_A": [[1.81, 1.05, 7.16], [0.0, 2.09, 7.7], [0.0, 0.0, 9.57], [-0.0, 2.09, 11.46], [1.81, 1.04, 11.9], [0.0, 2.09, 13.64], [1.81, 1.04, 14.09], [0.0, 0.0, 15.98], [1.81, 1.04, 17.88], [0.0, 2.09, 18.32], [1.81, 1.04, 20.06], [0.0, 2.09, 20.51], [0.0, 0.0, 22.4], [0.0, 2.09, 24.3], [1.81, 1.04, 24.74], [0.0, 2.09, 26.5], [1.81, 1.05, 26.88], [3.61, 6.25, 28.88], [1.8, 1.04, 30.68], [-0.0, 2.02, 31.45], [0.0, 4.18, 7.16], [-1.8, 5.22, 7.7], [-1.81, 3.13, 9.57], [-1.81, 5.21, 11.46], [0.0, 4.17, 11.9], [-1.81, 5.21, 13.64], [0.0, 4.17, 14.09], [-1.81, 3.13, 15.98], [0.0, 4.17, 17.88], [-1.81, 5.21, 18.32], [0.0, 4.17, 20.06], [-1.81, 5.21, 20.51], [-1.81, 3.13, 22.4], [-1.81, 5.21, 24.3], [0.0, 4.17, 24.74], [-1.8, 5.21, 26.51], [0.0, 4.17, 26.89], [5.4, 3.12, 28.86], [0.01, 4.18, 30.44], [-1.86, 5.24, 31.46], [5.42, 1.05, 7.16], [3.61, 2.09, 7.7], [3.61, 0.0, 9.57], [3.61, 2.09, 11.46], [5.42, 1.04, 11.9], [3.61, 2.09, 13.64], [5.42, 1.04, 14.09], [3.61, 0.0, 15.98], [5.42, 1.04, 17.88], [3.61, 2.09, 18.32], [5.42, 1.04, 20.06], [3.61, 2.09, 20.51], [3.61, 0.0, 22.4], [3.61, 2.09, 24.3], [5.42, 1.04, 24.74], [3.61, 2.09, 26.5], [5.42, 1.05, 26.88], [3.61, 0.02, 28.86], [5.42, 1.04, 30.68], [3.61, 2.08, 31.34], [3.61, 4.18, 7.16], [1.81, 5.22, 7.7], [1.81, 3.13, 9.57], [1.8, 5.21, 11.46], [3.61, 4.17, 11.9], [1.81, 5.21, 13.64], [3.61, 4.17, 14.09], [1.81, 3.13, 15.98], [3.61, 4.17, 17.88], [1.81, 5.21, 18.32], [3.61, 4.17, 20.06], [1.81, 5.21, 20.51], [1.81, 3.13, 22.4], [1.81, 5.21, 24.3], [3.61, 4.17, 24.74], [1.81, 5.21, 26.51], [3.61, 4.17, 26.88], [1.82, 3.11, 28.86], [3.61, 4.17, 30.68], [1.85, 5.24, 31.45], [6.0, 2.08, 43.24], [4.79, 4.17, 43.24], [-0.02, 4.17, 41.38], [5.99, 2.08, 39.38], [4.78, 4.16, 39.38], [-0.04, 4.16, 37.38], [6.01, 2.07, 35.46], [4.8, 4.17, 35.45], [-0.02, 4.15, 33.44], [2.38, 4.17, 43.24], [1.18, 6.25, 43.24], [3.59, 6.25, 41.38], [2.38, 4.16, 39.38], [1.17, 6.25, 39.38], [3.58, 6.24, 37.42], [2.38, 4.17, 35.46], [1.19, 6.23, 35.46], [3.6, 6.24, 33.42], [-1.23, 6.25, 43.24], [1.18, 2.08, 43.24], [3.59, 2.08, 41.38], [-1.24, 6.25, 39.38], [1.17, 2.08, 39.38], [3.57, 2.07, 37.46], [-1.24, 6.23, 35.45], [1.16, 2.07, 35.45], [3.6, 2.06, 33.76]], "relaxed_positions_A": [[1.81, 1.05, 7.16], [0.0, 2.09, 7.7], [0.0, 0.0, 9.57], [-0.0, 2.09, 11.46], [1.81, 1.04, 11.9], [0.0, 2.09, 13.64], [1.81, 1.04, 14.09], [0.0, 0.0, 15.98], [1.81, 1.04, 17.88], [0.0, 2.09, 18.32], [1.81, 1.04, 20.06], [0.0, 2.09, 20.51], [0.0, 0.0, 22.4], [0.0, 2.09, 24.3], [1.81, 1.04, 24.74], [0.0, 2.08, 26.5], [1.81, 1.04, 26.9], [3.61, 6.25, 28.9], [1.8, 1.04, 30.7], [-0.0, 2.1, 31.41], [0.0, 4.18, 7.16], [-1.8, 5.22, 7.7], [-1.81, 3.13, 9.57], [-1.81, 5.21, 11.46], [0.0, 4.17, 11.9], [-1.81, 5.21, 13.64], [0.0, 4.17, 14.09], [-1.81, 3.13, 15.98], [0.0, 4.17, 17.88], [-1.81, 5.21, 18.32], [0.0, 4.17, 20.06], [-1.81, 5.21, 20.51], [-1.81, 3.13, 22.4], [-1.81, 5.21, 24.3], [0.0, 4.17, 24.74], [-1.81, 5.21, 26.5], [-0.0, 4.17, 26.89], [5.39, 3.11, 28.85], [0.01, 4.17, 30.45], [-1.79, 5.2, 31.42], [5.42, 1.05, 7.16], [3.61, 2.09, 7.7], [3.61, 0.0, 9.57], [3.61, 2.09, 11.46], [5.42, 1.04, 11.9], [3.61, 2.09, 13.64], [5.42, 1.04, 14.09], [3.61, 0.0, 15.98], [5.42, 1.04, 17.88], [3.61, 2.09, 18.32], [5.42, 1.04, 20.06], [3.61, 2.09, 20.51], [3.61, 0.0, 22.4], [3.61, 2.09, 24.3], [5.42, 1.04, 24.74], [3.61, 2.08, 26.49], [5.41, 1.04, 26.9], [3.61, 0.03, 28.85], [5.42, 1.04, 30.7], [3.61, 2.08, 31.34], [3.61, 4.18, 7.16], [1.81, 5.22, 7.7], [1.81, 3.13, 9.57], [1.8, 5.21, 11.46], [3.61, 4.17, 11.9], [1.81, 5.21, 13.64], [3.61, 4.17, 14.09], [1.81, 3.13, 15.98], [3.61, 4.17, 17.88], [1.81, 5.21, 18.32], [3.61, 4.17, 20.06], [1.81, 5.21, 20.51], [1.81, 3.13, 22.4], [1.81, 5.21, 24.3], [3.61, 4.17, 24.74], [1.81, 5.21, 26.5], [3.61, 4.17, 26.9], [1.83, 3.11, 28.85], [3.61, 4.17, 30.7], [1.79, 5.2, 31.41], [5.99, 2.08, 43.35], [4.79, 4.16, 43.35], [-0.03, 4.16, 41.49], [5.99, 2.07, 39.49], [4.78, 4.16, 39.49], [-0.03, 4.15, 37.48], [6.01, 2.07, 35.5], [4.79, 4.17, 35.51], [-0.04, 4.15, 33.48], [2.38, 4.16, 43.35], [1.18, 6.25, 43.35], [3.58, 6.24, 41.49], [2.37, 4.16, 39.49], [1.17, 6.24, 39.49], [3.57, 6.24, 37.49], [2.38, 4.17, 35.5], [1.18, 6.22, 35.5], [3.6, 6.24, 33.43], [-1.23, 6.25, 43.35], [1.18, 2.08, 43.35], [3.58, 2.07, 41.49], [-1.24, 6.24, 39.49], [1.17, 2.07, 39.49], [3.58, 2.07, 37.5], [-1.24, 6.23, 35.51], [1.17, 2.07, 35.5], [3.6, 2.07, 33.75]], "largest_force_eV_per_A": 0.044}, "notes_on_the_results": {"warnings": ["The Fermi level has reached r²SCAN's own conduction band, whose carriers hold it back, so the barriers are less sure. The edges are read just behind the relaxed atoms.", "A negative barrier's size isn't reliable, since the edges were corrected after the charge had settled, and the k-mesh misses the band's extremum. It means that there is little or no barrier, and that the other is about the gap."]}, "run_times": ["structure search with the learned potential PET-MAD and D3 (107 atoms): 125 s on 16 vCPUs (Intel Xeon).", "r²SCAN+rVV10 potentials and edges of a bulk crystal in our DFT code (10 atoms): 8 s on 16 vCPUs (AMD EPYC).", "HSE06 band edges of a bulk crystal in our DFT code (10 atoms): 9 s on 16 vCPUs (AMD EPYC).", "r²SCAN+rVV10 relaxation of a slab in our DFT code, 3 runs (80 to 107 atoms): 191 to 1,128 s each on 16 vCPUs (Intel Xeon).", "r²SCAN+rVV10 single point of a slab in our DFT code, 3 runs (80 to 107 atoms): 166 to 591 s each on 16 vCPUs (Intel Xeon).", "r²SCAN+rVV10 relaxation of a slab in our DFT code, 2 runs (27 atoms): 202 to 310 s each on 16 vCPUs (Intel Xeon).", "r²SCAN+rVV10 single point of a slab in our DFT code, 2 runs (27 atoms): 178 to 261 s each on 16 vCPUs (Intel Xeon)."]}